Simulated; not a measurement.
{"formula": "Ti3TaMo8", "space_group": "Immm", "property": "Bader charges", "method": {"name": "r²SCAN, with Bader's analysis of the density", "program": "our DFT code", "known_error": "In our tests on over 100 crystals, our DFT code's and VASP's mean charges of an element differed by 0.01 e in the median, and by about 0.3 e at most, in perchlorates, where our DFT code's match a calculation with all the electrons."}, "notes": ["Sites are numbered by element in the order of the structure's list, and are given only where an element's atoms differ by 0.05 e or more.", "A Bader charge is not an oxidation state: in a salt it's usually smaller, and in an alloy it also counts how the atoms share the space.", "Our own script averages the atoms' charges, and gives any maximum of the density on a bond between two like atoms of a non-metal or metalloid to those atoms.", "Electrons between the atoms, as in an electride, count as an atom's unless the density has a maximum there.", "The values leave out spin–orbit coupling."], "structure": {"cell": {"a": 4.451, "b": 8.897, "c": 9.61}, "sites": [["Ti", "2a", 0, 0, 0], ["Ti", "4h", 0, 0.2516, 0.5], ["Ta", "2d", 0.5, 0, 0.5], ["Mo", "4i", 0, 0, 0.3269], ["Mo", "4j", 0.5, 0, 0.1721], ["Mo", "8l", 0, 0.2501, 0.1736]], "relaxed_in": "r²SCAN", "starting_structure": "a guess, made by putting other elements into another crystal's structure, and relaxing or resizing it with learned potentials"}, "values": {"mean_charges_e": {"Ti": 1.17, "Ta": 0.36, "Mo": -0.48}, "charges_of_unlike_sites_e": {"Mo1": -0.41, "Mo2": -0.54, "Mo3": -0.49}, "mean_basin_volumes_Å3": {"Ti": 10.4, "Ta": 16.4, "Mo": 17.8}}, "ground_state": {"method": "r²SCAN", "program": "our DFT code", "energy_above_hull_meV_per_atom": 1, "magnetic_order": "none"}, "run_times": {"this_property": ["Our DFT code, r²SCAN single point with Bader charges (12 atoms, 540 k-points): 20 s on 16 vCPUs (AMD EPYC)."]}}